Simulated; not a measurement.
{"reaction": "SiHCl(CH3)2 + Al(CH3)3 → SiH(CH3)3 + Al(CH3)2Cl", "what": "Exchange of ligands in the gas: Cl on Si changes places with CH3 on the Al of Al(CH3)3.", "about": "One reaction of two uncharged molecules in the gas. The first is a precursor for atomic layer or chemical vapour deposition, a fragment of one or the product of its earlier exchanges, and the other a co-reactant, etchant, by-product or radical that it may meet. Such reactions run where doses overlap, and are only analogues of those on a surface. The reaction was listed by rule, so the same pair may react faster in another way, and its molecules may never have been made. Each is taken as a monomer, though some, such as BH3 and many of Al's, dimerise. Formulas show which atoms are joined, and no multiple bonds.", "method": {"program": "PySCF 2.15.1, in Gaussian basis sets with density fitting. Elements beyond Kr have scalar-relativistic core potentials, and lighter ones no relativity.", "search": "The learned potential OrbMol-v2 searched each molecule's shapes, conformers and spins. It sought the path from random guesses with the bonds half made, and by drawing the free molecules together, and followed each saddle down on both sides. Isomers of one complex are taken to interconvert freely.", "structures": "The lowest few forms of each molecule and the lowest path's saddles were relaxed in ωB97X-D3(BJ), in def2-TZVP with def2-SVP on C and H. So were that path's intermediates, and the reactants' complex and the deepest one where the potential binds them by over 34 kJ/mol, in one whole spin. That functional also gave the harmonic vibrations (by finite differences), the dipoles, the Mayer bond orders and the Hirshfeld charges, whose free atoms are spherical, spin-restricted Hartree–Fock ones.", "energies": "Single points on those structures in def2-TZVPD, with no counterpoise correction. ωB97M-V is the main method, and each molecule has the spin that is lowest in it. Open shells are unrestricted, and so is a singlet saddle, pair's complex or molecule with a partly filled d shell, where ωB97X-D3(BJ) finds that lower. Those states were tested for stability only in that functional, from which the others start. The d⁰ molecules of Cr, Ru and Os were tested too, unless a doubt says otherwise, but are taken as open shells only where all four functionals prefer that by 8 kJ/mol or more, since exact exchange favours it. Other singlet molecules are restricted and untested. r²SCAN has no exact exchange, and usually puts barriers too low. Spin–orbit coupling is left out, but for the levels of free O, OH and halogen atoms, which are from separate first-order PBE0 runs in our DFT code.", "CCSD(T)": "On restricted Hartree–Fock orbitals with a frozen core, in def2-TZVPP, plus MP2's change on going to def2-QZVPP. It isn't extrapolated to a complete basis. Transition metals' outer s and p shells, and the d shells of Ga to Br and In to I, are correlated in these valence bases with no counterpoise correction, which overbinds their saddles and complexes (by up to 26 kJ/mol, or 39%, in a few tests in MP2).", "thermal_terms": "Ideal gases at 1 bar, of rigid rotors with unscaled harmonic vibrations, each in one conformer. The entropy of modes under about 100 cm⁻¹ is damped by Grimme's formula. All the methods share these terms.", "rates": "Transition-state theory from the free reactants over each saddle, with Eckart's tunnelling. That is in series with their meeting, as hard spheres 5 Å across, and with the products' parting, by detailed balance with such a meeting (or for a single product, with its falling apart at kT/h). They're forward rates, in the limit of high pressure, with any complex in a steady state. An error of 10 kJ/mol changes one eightfold at 300 °C. The shared entropies' error can be tenfold too, and isn't in the spread."}, "known_errors": ["Against measurements on small molecules, ωB97M-V missed three of our five marks. Its reaction enthalpies are off by 7 kJ/mol on average (8%) in 27 cases with no transition metal, which passed, and by 20 (24%) in 14 with one, which missed. Its 16 rates of abstraction are off threefold on average, which passed. Its 12 other rates are off twentyfold, and their changes between like cases by 106%, which missed. The worst are its only two of transition metals: Ti(NMe2)4 with NH3 is ten million times too slow, for no known reason, and Fe(CO)4 with H2, which changes spin, 20,000 times too fast. Its 20 activation energies are off by 7 kJ/mol (42%), which missed. In that order CCSD(T), which lacks that Ti case, is off by 6%, 16%, elevenfold, eightfold and 21%. Four more cases have no calculated rate. Nearly all the rates are of silanes and germanes, and none is of Mo, W, Ru, Rh or Ir, nor of an exchange between centres, a silylation, an addition to an oxo or a transfer of O.", "In 47 random cases with a rate, most of them small, a separate search from other random starts gave one over ten times higher in 1 (2%), by 300,000 times, and over ten times lower in 2.", "DFT refines only the potential's lowest saddle for a stage, unless that fails. "], "molecules": {"SiHCl(CH3)2": {"spin": "singlet", "reacting_bonds": ["Si–Cl 2.07 Å, order 1.10"], "charges_e": ["Si +0.37"], "dipole_D": 2.2, "symmetry_number": 1}, "Al(CH3)3": {"spin": "singlet", "reacting_bonds": ["Al–C 1.96 Å, order 1.05"], "dipole_D": 0.01, "symmetry_number": 6}, "SiH(CH3)3": {"spin": "singlet", "reacting_bonds": ["Si–C 1.87 Å, order 1.11"], "charges_e": ["Si +0.36"], "dipole_D": 0.64, "symmetry_number": 3}, "Al(CH3)2Cl": {"spin": "singlet", "reacting_bonds": ["Al–Cl 2.11 Å, order 1.14"], "charges_e": ["Al +0.58"], "dipole_D": 2.18, "symmetry_number": 2}}, "reaction_enthalpy_at_298_K_kJ_mol": {"ωB97M-V": -65.9, "PW6B95-D3(BJ)": -66.2, "PBE0-D3(BJ)": -66.3, "r²SCAN-D4": -67.5, "CCSD(T)": -68.4, "range": "2.5 kJ/mol, 4% of their mean size", "signs": "agree"}, "of_which_zero_point_kJ_mol": 4.0, "reaction_entropy_at_298_K_J_mol_K": -8.0, "ωB97M-V_reaction_free_energy_at_1_bar_kJ_mol": {"100 °C": -63.1, "200 °C": -62.7, "300 °C": -62.2, "400 °C": -61.8}, "paths": [{"whole_spin": "singlet", "tries": 128, "path": "The lowest found. A lower one may exist.", "stages": [{"saddle_between": "the reactants' complex and the products' complex, by descents on the potential, whose saddle is like this one", "imaginary_mode_cm-1": "285i", "enthalpy_over_the_free_reactants_at_298_K_kJ_mol": {"ωB97M-V": 75.4, "PW6B95-D3(BJ)": 68.7, "PBE0-D3(BJ)": 69.4, "r²SCAN-D4": 70.3, "CCSD(T)": 84.9, "range": "16.2 kJ/mol, 22% of their mean size", "signs": "agree"}, "of_which_zero_point_kJ_mol": 7.7, "entropy_at_298_K_J_mol_K": -184.2, "parting": ["Si–Cl 2.38 Å, order 0.58", "Al–C 2.05 Å, order 0.69"], "forming": ["Si–C 2.44 Å, order 0.43", "Al–Cl 2.28 Å, order 0.60"], "other_bonds_between_the_two": ["Si–Al 2.86 Å, order 0.13"], "charge_on_the_first_reactants_atoms_e": 0.07, "structure_Å": "C 0.00 0.00 0.00; H -0.02 -0.83 -0.73; H 0.86 0.65 -0.24; H 0.16 -0.42 1.00; Si -1.57 1.00 -0.10; H -2.65 0.31 -0.87; C -1.34 2.54 -1.13; H -2.19 3.23 -1.02; H -0.42 3.09 -0.87; H -1.29 2.23 -2.19; Cl -1.18 2.31 1.84; Al -3.31 1.53 2.11; C -2.80 -0.36 1.52; H -2.61 -0.67 2.57; H -3.81 -0.70 1.22; H -2.11 -0.99 0.94; C -3.76 1.50 4.01; H -3.96 2.51 4.39; H -2.95 1.07 4.63; H -4.67 0.90 4.20; C -4.44 2.50 0.84; H -4.28 2.26 -0.22; H -5.50 2.27 1.06; H -4.33 3.59 0.96"}], "lowest_complexes_found": [{"what": "the products' complex", "enthalpy_over_the_free_reactants_at_298_K_kJ_mol": {"ωB97M-V": -103.8, "PW6B95-D3(BJ)": -108.0, "PBE0-D3(BJ)": -109.0, "r²SCAN-D4": -108.4, "range": "5.2 kJ/mol, 5% of their mean size", "signs": "agree"}, "entropy_at_298_K_J_mol_K": -162.3, "parting": ["Si–Cl 3.63 Å, order 0.03", "Al–C 3.65 Å, order 0.00"], "forming": ["Si–C 1.86 Å, order 1.16", "Al–Cl 2.14 Å, order 1.02"], "other_bonds_between_the_two": ["Si–Al 3.17 Å, order 0.12", "H–Al 1.89 Å, order 0.22"], "charge_on_the_first_reactants_atoms_e": -0.02}, {"what": "the reactants' complex", "enthalpy_over_the_free_reactants_at_298_K_kJ_mol": {"ωB97M-V": -33.9, "PW6B95-D3(BJ)": -34.8, "PBE0-D3(BJ)": -34.6, "r²SCAN-D4": -33.1, "range": "1.7 kJ/mol, 5% of their mean size", "signs": "agree"}, "entropy_at_298_K_J_mol_K": -160.8, "parting": ["Si–Cl 2.11 Å, order 0.95", "Al–C 1.97 Å, order 1.04"], "forming": ["Si–C 3.90 Å, order 0.00", "Al–Cl 2.59 Å, order 0.29"], "charge_on_the_first_reactants_atoms_e": 0.24}]}], "rates": {"°C": [100, 200, 300, 400], "log10_rate_constant_cm3_per_molecule_and_s": {"ωB97M-V": [-26.6, -24.2, -22.5, -21.4], "PW6B95-D3(BJ)": [-25.6, -23.4, -21.9, -20.9], "PBE0-D3(BJ)": [-25.7, -23.5, -22.0, -20.9], "r²SCAN-D4": [-25.9, -23.6, -22.1, -21.0], "CCSD(T)": [-27.9, -25.2, -23.4, -22.1], "range": [2.3, 1.8, 1.5, 1.2]}, "ωB97M-V_log10_chance_per_collision": [-17.1, -14.7, -13.2, -12.0], "ωB97M-V_limited_at_300_°C_by": "a saddle", "ωB97M-V_tunnelling_factor_at_the_highest_saddle": [1.1, 1.0, 1.0, 1.0]}, "run_times": ["search over shapes, conformers and spins, with the learned potential OrbMol-v2, 4 runs (10 to 14 atoms): 17 to 28 s each on 4 vCPUs (AMD EPYC, Intel Xeon).", "ωB97X-D3(BJ) relaxations and vibrations, and single points in four functionals, in PySCF, 4 runs (10 to 14 atoms): 141 to 320 s each on 4 vCPUs (AMD EPYC).", "search for a reaction's path, with the learned potential OrbMol-v2, 2 runs (24 atoms): 759 to 1,086 s each on 16 vCPUs (AMD EPYC).", "ωB97X-D3(BJ) saddle search and vibrations, and single points in four functionals, in PySCF (24 atoms): 1,311 s on 8 vCPUs (AMD EPYC).", "ωB97X-D3(BJ) relaxation of a complex, its vibrations, and single points in four functionals, in PySCF, 2 runs (24 atoms): 1,558 to 2,402 s each on 8 vCPUs (AMD EPYC).", "CCSD(T) in a triple-zeta basis, and MP2 in that and a quadruple-zeta one, in PySCF (24 atoms): 3,651 s on 32 vCPUs (AMD EPYC).", "CCSD(T) in a triple-zeta basis, and MP2 in that and a quadruple-zeta one, in PySCF, 4 runs (10 to 14 atoms): 167 to 525 s each on 8 vCPUs (AMD EPYC, Intel Xeon)."]}